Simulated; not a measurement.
{"material": "amorphous Si₆₀Sr₄₀ oxynitride with 28% N", "family": "silicate, aluminate and oxynitride glasses", "design": {"Al": 0, "Mg": 0, "Sr": 40, "La": 0, "Y": 0, "Sc": 0, "Ta": 0, "Ti": 0, "nitrogen": 28}, "nominal_atomic_percent": {"Si": 24.96, "Sr": 16.64, "O": 42.04, "N": 16.35}, "method": "One small cell of this glass, which a learned potential quenched from the melt. r²SCAN in the DFT code relaxed the atoms without spin, in a cell whose volume the potential had set, and HSE06 was run on the result. A gap lies between a cell's highest filled and lowest empty levels at Γ, so tail and defect states count. The formation energy is from the elements' crystals and O₂ and N₂ molecules, with no correction. The quench is many orders of magnitude faster than any real melt's, and the glass has no hydrogen or pores, so a deposited film may be denser or lighter. This composition may crystallise, unmix or lose nitrogen when it is really melted.", "check_against_measurements": "None of these values has been checked against measurements.", "atoms_in_the_cell": {"N": 14, "O": 35, "Si": 21, "Sr": 14}, "shows_crystalline_order": false, "formation_energy_ev_per_atom": -2.522, "r2scan_gap_ev": 3.525, "hse06_gap_ev": 4.407, "relaxation": {"converged": true, "steps": 7, "energy_change_ev": -0.133, "largest_force_left_ev_per_angstrom": 0.044}, "structure_from_the_learned_potential": {"cubic_cell_side_angstrom": 10.693, "positions_angstrom": {"N": [[2.79, 7.972, 2.306], [6.403, 7.553, 9.306], [6.479, 3.19, 9.822], [6.892, 7.925, 1.549], [3.786, 1.627, 5.663], [2.294, 0.065, 1.655], [0.958, 1.894, 5.206], [8.227, 6.893, 7.089], [8.623, 5.339, 5.175], [0.842, 9.602, 5.428], [4.213, 3.46, 8.32], [9.588, 0.044, 4.492], [4.141, 0.592, 8.384], [0.361, 6.907, 6.001]], "O": [[6.179, 1.863, 7.307], [9.233, 7.565, 9.603], [6.013, 8.149, 4.135], [2.789, 5.817, 8.311], [9.4, 4.438, 7.695], [4.68, 6.618, 0.52], [6.777, 4.396, 7.304], [2.912, 7.984, 6.0], [0.542, 4.467, 10.378], [4.241, 5.647, 2.941], [7.541, 10.113, 2.923], [2.5, 5.467, 1.066], [9.238, 8.02, 4.463], [8.563, 0.691, 10.374], [1.027, 8.606, 0.266], [8.837, 3.242, 0.474], [4.478, 1.564, 1.535], [4.42, 9.855, 0.112], [0.254, 9.015, 2.71], [7.564, 1.764, 4.3], [0.202, 1.391, 0.294], [0.162, 5.11, 2.328], [5.425, 10.232, 6.195], [1.948, 2.073, 7.744], [4.997, 9.988, 2.627], [6.539, 3.711, 1.854], [2.613, 2.002, 10.226], [2.399, 4.015, 6.259], [9.21, 1.445, 2.285], [1.252, 8.55, 8.027], [10.096, 0.682, 7.157], [7.337, 5.6, 0.385], [1.7, 2.998, 1.691], [4.465, 5.466, 6.241], [7.995, 9.388, 8.188]], "Si": [[6.335, 7.019, 0.219], [0.126, 0.527, 5.701], [1.749, 1.551, 0.883], [8.383, 0.67, 3.471], [7.287, 3.906, 0.408], [1.342, 8.254, 6.436], [3.515, 4.762, 7.335], [1.634, 9.049, 1.696], [5.983, 3.281, 8.237], [7.95, 7.793, 8.592], [8.197, 5.108, 6.856], [6.344, 8.961, 2.771], [1.126, 4.534, 1.167], [3.548, 6.567, 1.793], [10.344, 9.224, 4.22], [2.303, 2.346, 6.098], [4.084, 0.009, 1.412], [9.391, 6.828, 5.656], [9.28, 1.669, 0.694], [3.283, 1.965, 8.704], [4.784, 0.89, 6.85]], "Sr": [[5.513, 7.621, 6.53], [6.344, 10.645, 9.663], [9.955, 3.484, 3.981], [2.482, 5.952, 4.673], [3.462, 9.824, 4.545], [7.786, 0.185, 6.372], [5.356, 2.388, 3.632], [0.337, 6.136, 8.556], [3.232, 8.162, 9.502], [10.451, 2.677, 8.707], [4.303, 3.771, 0.462], [6.649, 5.878, 3.343], [10.266, 9.809, 9.258], [9.582, 7.139, 1.269]]}}, "structure_relaxed_by_dft": {"cubic_cell_side_angstrom": 10.693, "positions_angstrom": {"N": [[2.798, 7.967, 2.318], [6.402, 7.54, 9.312], [6.495, 3.258, 9.793], [6.847, 7.93, 1.565], [3.78, 1.617, 5.663], [2.306, 0.047, 1.637], [0.936, 1.926, 5.214], [8.253, 6.88, 7.116], [8.616, 5.357, 5.151], [0.844, 9.613, 5.463], [4.213, 3.435, 8.289], [9.593, 0.048, 4.5], [4.133, 0.557, 8.373], [0.375, 6.901, 6.01]], "O": [[6.184, 1.841, 7.327], [9.225, 7.57, 9.634], [6.054, 8.181, 4.15], [2.745, 5.787, 8.355], [9.379, 4.399, 7.644], [4.693, 6.579, 0.524], [6.761, 4.385, 7.239], [2.923, 8.029, 6.042], [0.551, 4.444, 10.37], [4.237, 5.669, 2.966], [7.525, 10.163, 2.891], [2.487, 5.478, 1.072], [9.252, 8.037, 4.477], [8.548, 0.658, 10.428], [0.998, 8.603, 0.285], [8.833, 3.235, 0.475], [4.498, 1.544, 1.433], [4.417, 9.765, 0.139], [0.28, 9.006, 2.737], [7.606, 1.785, 4.308], [0.198, 1.394, 0.298], [0.158, 5.083, 2.321], [5.436, 10.241, 6.185], [1.941, 2.059, 7.73], [4.991, 10.039, 2.657], [6.522, 3.685, 1.835], [2.597, 1.969, 10.202], [2.401, 4.028, 6.253], [9.227, 1.468, 2.297], [1.231, 8.535, 8.045], [10.094, 0.672, 7.167], [7.356, 5.619, 0.441], [1.73, 2.994, 1.682], [4.442, 5.53, 6.296], [7.993, 9.372, 8.18]], "Si": [[6.326, 7.016, 0.225], [0.128, 0.544, 5.713], [1.755, 1.548, 0.874], [8.409, 0.682, 3.47], [7.293, 3.918, 0.409], [1.346, 8.249, 6.46], [3.497, 4.775, 7.361], [1.642, 9.037, 1.697], [5.993, 3.283, 8.208], [7.953, 7.791, 8.616], [8.18, 5.114, 6.837], [6.337, 8.993, 2.779], [1.13, 4.523, 1.159], [3.554, 6.557, 1.794], [10.366, 9.234, 4.245], [2.3, 2.363, 6.089], [4.086, 10.679, 1.387], [9.404, 6.833, 5.654], [9.276, 1.67, 0.697], [3.272, 1.928, 8.685], [4.789, 0.884, 6.849]], "Sr": [[5.538, 7.655, 6.52], [6.33, 10.61, 9.694], [9.947, 3.49, 4.003], [2.521, 6.0, 4.703], [3.42, 9.852, 4.559], [7.788, 0.191, 6.386], [5.386, 2.287, 3.557], [0.303, 6.13, 8.543], [3.233, 8.143, 9.442], [10.45, 2.694, 8.702], [4.295, 3.786, 0.366], [6.631, 5.897, 3.31], [10.262, 9.818, 9.249], [9.59, 7.176, 1.277]]}}, "run_times": ["a learned potential's quench at 7 K/ps in LAMMPS, 4 melts to a run, 4 runs (401 to 404 atoms): 3,618 to 4,877 s each on 4 vCPUs (AMD EPYC).", "a learned potential's quench of 6 small cells in LAMMPS (84 atoms): 169 s on 4 vCPUs (Intel Xeon).", "r²SCAN relaxation, 6 runs (77 to 84 atoms): 27 to 101 s each on 16 vCPUs (AMD EPYC, Intel Xeon).", "r²SCAN single point, 6 runs (77 to 84 atoms): 6 to 11 s each on 16 vCPUs (AMD EPYC).", "HSE06 single point, 6 runs (77 to 84 atoms): 13 to 27 s each on 16 vCPUs (AMD EPYC)."]}